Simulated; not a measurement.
{"series": "Adsorption of the chlorosilanes on hydroxylated MgO(111), with 13.1 bridging OH per nm²", "what_changes": "the number of Cl", "about": "These values are gathered from the members' own records, and the series may have further members that aren't given here. A pair of members is compared in the methods that have both. The methods disagree on it if two put it in opposite orders, each by more than any stated margin, and it's otherwise too close to tell if one is within that margin. Signs are counted likewise. A percentage is null where the mean size is within the margin. Agreement between methods doesn't show that they're right.", "quantities": [{"quantity": "adsorption energy, in eV", "methods_and_checks": ["Plane-wave PAW DFT, with one adsorbate in a periodic slab's cell. A learned potential proposed the poses, r²SCAN+rVV10 relaxed the best, and the other functionals took its lowest structure, which they relaxed again on metals and left as it was elsewhere, so another form may be lower in them. Each value is for the lowest structure found in which the adsorbate stays whole, counted from the clean slab and the free adsorbate, and is negative for binding. A member that reacted in every start, or in effect in its lowest structure, is missing. Reactions weren't searched for and no barrier was calculated, so a member with no remark on a lower product may be only metastable too. Members can also differ in their cell, as each one's coverage shows, and unlike surfaces in their slab's thickness and in how fully they're ended."], "members": [{"member": "SiH4", "note": "1.1 per nm²; no bond to the surface; its class is unchecked against measurements", "r²SCAN+rVV10": -0.19, "rev-vdW-DF2": -0.17, "RPBE-D3": -0.25, "HSE06-D3": -0.29, "ωB97M-V": -0.2}, {"member": "SiH2Cl2", "note": "1.1 per nm²; Si bonded to the surface's O at 1.70 Å, hydrogen-bonded, with 1 Mg–O bond of the slab opened; the search also met a lower product of a reaction, at -1.00 eV in r²SCAN+rVV10; its class is unchecked against measurements", "r²SCAN+rVV10": -0.84, "rev-vdW-DF2": -0.82, "RPBE-D3": -1.0, "HSE06-D3": -1.14, "ωB97M-V": -0.81}, {"member": "SiCl4", "note": "1.1 per nm²; Si bonded to the surface's O at 1.68 Å, hydrogen-bonded, with 2 Mg–O bonds of the slab opened; its class is unchecked against measurements", "r²SCAN+rVV10": -0.67, "rev-vdW-DF2": -0.68, "RPBE-D3": -0.8, "HSE06-D3": -1.05, "ωB97M-V": -0.67}], "agreement": {"margin": 0.05, "all methods": {"on_each_member's_sign": {"agree": 3, "disagree": 0}, "on_each_pair's_order": {"agree": 3, "disagree": 0}}, "rev-vdW-DF2 against r²SCAN+rVV10": {"on_each_member's_sign": {"agree": 3, "disagree": 0}, "on_each_pair's_order": {"agree": 3, "disagree": 0}, "mean_difference": 0.01, "mean_absolute_difference_as_percent_of_the_mean_size": 2.9, "mean_absolute_difference_in_changes_between_members_as_percent_of_their_mean_size": 4.6}, "RPBE-D3 against r²SCAN+rVV10": {"on_each_member's_sign": {"agree": 3, "disagree": 0}, "on_each_pair's_order": {"agree": 3, "disagree": 0}, "mean_difference": -0.117, "mean_absolute_difference_as_percent_of_the_mean_size": 20.6, "mean_absolute_difference_in_changes_between_members_as_percent_of_their_mean_size": 15.4}, "HSE06-D3 against r²SCAN+rVV10": {"on_each_member's_sign": {"agree": 3, "disagree": 0}, "on_each_pair's_order": {"agree": 3, "disagree": 0}, "mean_difference": -0.26, "mean_absolute_difference_as_percent_of_the_mean_size": 45.9, "mean_absolute_difference_in_changes_between_members_as_percent_of_their_mean_size": 43.1}, "ωB97M-V against r²SCAN+rVV10": {"on_each_member's_sign": {"agree": 3, "disagree": 0}, "on_each_pair's_order": {"agree": 3, "disagree": 0}, "mean_difference": 0.00667, "mean_absolute_difference_as_percent_of_the_mean_size": 2.4, "mean_absolute_difference_in_changes_between_members_as_percent_of_their_mean_size": 6.2}}}]}